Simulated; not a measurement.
{"property": "nucleation of a metal on a surface: a small cluster, flat against heaped", "metal": "Sb", "atoms": 3, "substrate": "bare MgO(100)", "series": ["Sb clusters on bare MgO(100), by the number of atoms", "Clusters of 3 atoms on bare MgO(100), by the metal", "Clusters of 3 Sb atoms, by the substrate"], "slab": "The slab was cut from the bulk crystal, with 3 planes, of which the lowest is held. Its back is bare and relaxed. Its cell has 96 atoms.", "method": "Plane-wave PAW DFT, with a dipole correction, a 2×2 k-mesh shifted off Γ and 0.03 eV of Gaussian smearing, from which the energies are extrapolated to none. r²SCAN+rVV10 (cutoff 570 eV) chose the structures. PBEsol (510 eV) and rev-vdW-DF2 (510 eV) relaxed those again wherever they give a value, with no wider search. All are on r²SCAN+rVV10's lattice. In the DFT code each final energy had a search for lower electronic states with collinear spins, which doesn't try every magnetic order. There is no spin–orbit, zero-point or thermal term, and no vibrations were calculated. The free atom is in each method's lowest state, which needn't be the real atom's.", "search": "The learned potentials PET-MAD-S v1.6.0 and PET-OMat-S v1.0.0 (with D3) and a third one relaxed 370 random, grown and altered starts, and any that split or came within 4.3 Å of its periodic image was dropped. r²SCAN+rVV10 at 450 eV on a 1×1 k-mesh shifted off Γ began to relax 12 of their low structures, and went on with 7, of which 2 had the full settings. A potential also chose some of the relaxations' steps, but every structure here ends on DFT's own forces (at most 0.06 eV/Å, or 0.08 in the other relaxed methods).", "definitions": "A cluster is heaped if an atom sits on top of others, or stands over 1.2 Å above one and clearly further from the slab, so an upright one counts. Any other is called flat, and can be tilted, puckered or even three-dimensional. Either may be a saddle. One under which a bond of the slab has parted counts apart, as reacted. Reactions, alloying and defects weren't searched for. But for their difference, the energies are of the lower of flat and heaped, and a positive binding is a gain.", "known_errors": "This method missed our own marks against measurements. In r²SCAN+rVV10, dimers' binding on metals had a median error of 47% (0.09 eV; always guessing the measured median gives 34%), too strong in 6 of 14, with the right sign in 10 of 11 changes over 0.1 eV. Lone atoms' binding, nearly all on metals, had a median error of 26% (0.53 eV; always guessing the measured median gives 15%), too strong in 21 of 26, with the right sign in 48 of 62 changes over 0.1 eV. Whether the flat cluster of six is the lower gave the observed wetting in 50 of 59 pairs, and wrongly said 'wets' in 9 and 'does not wet' in 0, while guessing that metals alone are wetted gets 50. No nitride, silica or passivated face was among these. A search of twice the effort from another seed, on 25 random pairs of this sort, ended over 0.1 eV lower for 8 of 129 structures and as much higher for 1 (by at most 1.2 eV, or 11% of that one's binding against free atoms). It found 6 forms that the first hadn't, and missed 3. With a denser mesh (and a metal one layer thicker) or a wider sheet, the binding per atom of 12 clusters of four against free atoms moved by at most 0.09 eV (2%). Heaped less flat moved by at most 0.11 eV (10% of its mean size), but for one case whose new search missed the lowest heap, by 2.0 eV.", "note": "Its flat form's atoms differ in height by 0.9 Å, so that form isn't a level layer.", "energies_eV": {"binding per atom, against lone adatoms": {"r²SCAN+rVV10": 1.46, "PBEsol": 1.6, "rev-vdW-DF2": 1.53}, "binding of the last atom, against a lone adatom": {"r²SCAN+rVV10": 2.18, "PBEsol": 2.29, "rev-vdW-DF2": 2.13}, "binding per atom, against free atoms": {"r²SCAN+rVV10": 2.14, "PBEsol": 2.36, "rev-vdW-DF2": 2.23}}, "agreement_on_the_sign": {"binding per atom, against lone adatoms": "all 3 methods agree"}, "forms_not_found": {"heaped": "Of the heaped structures that r²SCAN+rVV10 followed, 5 became flat."}, "structures_in_r²SCAN+rVV10": {"surface_cell_ang": [[11.87, 0.0], [0.0, 11.87]], "flat": {"shape": "planar", "raised_atoms": 0, "distances_between_neighbours_ang": [2.75, 2.77, 2.78], "each_atom's_nearest_in_the_slab_ang": ["Mg 3.38", "O 2.23", "Mg 3.28"], "heights_over_the_clean_slab's_highest_atom_but_H_ang": [3.26, 2.44, 3.32], "largest_move_of_a_slab_atom_but_H_ang": 0.22, "bader_charge_e": -0.18, "atoms'_Hirshfeld_moments_muB": [0.5, 0.0, 0.4], "moment_of_the_cell_muB": 1.0, "highest_filled_and_lowest_empty_level_on_the_mesh_from_the_vacuum_eV": [-4.35, -3.26], "binding_within_the_cluster_lifted_off_and_frozen_eV": 5.12, "binding_of_that_frozen_cluster_to_the_slab_eV": 1.29, "distance_to_its_periodic_image_ang": 9.2, "atoms_from_its_middle_ang": ["Sb 1.07 -1.17 0.26", "Sb -1.45 -0.35 -0.57", "Sb 0.37 1.52 0.31"], "nearest_slab_atoms_ang": ["O -1.24 -0.20 -2.79", "Mg -2.77 -1.74 -3.05", "Mg -2.76 1.34 -3.04", "Mg 0.31 1.34 -2.96", "Mg 0.32 -1.73 -3.00"]}}, "lone_adatom": {"binding_against_the_free_atom_eV": {"r²SCAN+rVV10": 0.68, "PBEsol": 0.76, "rev-vdW-DF2": 0.7}, "in_r²SCAN+rVV10": {"each_atom's_nearest_in_the_slab_ang": ["O 2.16"], "heights_over_the_clean_slab's_highest_atom_but_H_ang": [2.25], "largest_move_of_a_slab_atom_but_H_ang": 0.11, "bader_charge_e": -0.2, "atoms'_Hirshfeld_moments_muB": [0.8], "moment_of_the_cell_muB": 1.0, "highest_filled_and_lowest_empty_level_on_the_mesh_from_the_vacuum_eV": [-3.97, -3.27]}}, "free_atom's_unpaired_electrons": {"r²SCAN+rVV10": 3.0, "PBEsol": 3.0, "rev-vdW-DF2": 3.0, "HSE06+D3(BJ)": 3.0}, "clean_slab_in_r²SCAN+rVV10": {"band_edges_from_the_vacuum_on_a_2x2_mesh_through_Gamma_eV": [-5.46, -1.36]}, "other_runs": "Those of the lone adatom, the clean slab and the other references are in this pair's record of two atoms, and each smaller cluster's in its own.", "run_times": ["relaxations with a learned potential, and not DFT, 4 runs (99 atoms): 1 to 17 s each on one shared H100.", "search for a cluster's structures on the learned potential PET-MAD-S v1.6.0 (99 atoms): 522 s on 8 vCPUs (AMD EPYC).", "search for a cluster's structures on the learned potential PET-OMat-S v1.0.0 (99 atoms): 510 s on 8 vCPUs (AMD EPYC).", "r²SCAN+rVV10 points of a first look at a cluster, in the DFT code, 2 runs (99 atoms): 132 to 184 s each on 8 vCPUs (AMD EPYC 9755).", "r²SCAN+rVV10 points of a first look at a cluster (first steps chosen on PET-MAD-S v1.6.0, corrected to them), in the DFT code, 5 runs (99 atoms): 97 to 308 s each on 8 vCPUs (AMD EPYC, AMD EPYC 9755, Intel Xeon).", "r²SCAN+rVV10 points of a first look at a cluster (first steps chosen on PET-OMat-S v1.0.0, corrected to them), in the DFT code, 5 runs (99 atoms): 122 to 194 s each on 8 vCPUs (AMD EPYC, AMD EPYC 9755, Intel Xeon).", "r²SCAN+rVV10 points that relax a cluster (first steps chosen on PET-OMat-S v1.0.0, corrected to them), in the DFT code, 3 runs (99 atoms): 226 to 2,563 s each on 8 vCPUs (AMD EPYC, Intel Xeon).", "r²SCAN+rVV10 points that relax a cluster (first steps chosen on PET-MAD-S v1.6.0, corrected to them), in the DFT code, 3 runs (99 atoms): 114 to 838 s each on 8 vCPUs (AMD EPYC, Intel Xeon).", "r²SCAN+rVV10 points that relax a cluster, in the DFT code (99 atoms): 1,043 s on 8 vCPUs (AMD EPYC).", "r²SCAN+rVV10 points that relax a cluster, with the search for lower states (first steps chosen on PET-OMat-S v1.0.0, corrected to them), in the DFT code, 2 runs (99 atoms): 201 to 699 s each on 16 vCPUs (AMD EPYC, Intel Xeon).", "PBEsol points that relax a cluster, with the search for lower states (first steps chosen on PET-OMat-S v1.0.0, corrected to them), in the DFT code (99 atoms): 144 s on 16 vCPUs (AMD EPYC).", "rev-vdW-DF2 points that relax a cluster, with the search for lower states (first steps chosen on PET-OMat-S v1.0.0, corrected to them), in the DFT code (99 atoms): 207 s on 16 vCPUs (AMD EPYC).", "r²SCAN+rVV10 single points of a cluster lifted off its slab, with the search for lower states, in the DFT code (3 atoms): 160 s on 8 vCPUs (AMD EPYC 9755)."]}